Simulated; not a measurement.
{"material": "Pnma BiCuS₂(100) on P3₁21 Te(10-10)", "family": "junctions of semiconductors and insulators", "design": {"substrate": "Te", "film": "BiCuS2", "fit": 1}, "method": "One abrupt interface between two stoichiometric slabs in vacuum, at 0 K, with the film strained to the substrate. Indices are on the axes of each space group's standard setting. Each crystal was relaxed beforehand in r²SCAN+rVV10 in VASP. The learned potential PET-MAD ranked its faces and endings, and with D3 chose the arrangement, and but for magnetic metals and some other magnets set the film's thinning and inner displacements and each slab's far face, which DFT holds as they are. r²SCAN+rVV10 in our DFT code (PAW, 480 eV, dipole correction) relaxed up to 6 Å on each side of the interface, and the same atoms of each slab alone, for up to three pairs of endings. The values are those of the pair with the highest work of separation less the cost of its two cuts, which is the potential's. Band edges are those of the unstrained bulk crystals in HSE06, plus any spin–orbit shift, lined up by the atoms' potentials in each slab's middle, and followed to the interface along any field there. The spin–orbit shifts of Te and BiCuS₂ are HSE06's own, on that build. They're how far the whole zone's edges move, against the mean potential, when the coupling is turned on.", "check_against_measurements": {"summary": "The valence offsets were compared with published measurements on 103 pairs, whatever face was measured, and the conduction offsets on 40, many of them derived from measured gaps. They were 0.91 and 0.93 eV off (root mean square). Half of the valence offsets were within 0.38 eV, but 19 missed by over 1 eV, and the worst by 3.9 eV. Sorted afterwards, those with a face that is said to be made neutral by a partly filled plane, or with a warning of a field, did no better than predicting no change, and those with a gap of over 6 eV were about 1.2 eV off. The work and the dipole are unchecked. About a fifth of the library was added after this comparison: most of its magnets, ordered alloys and semimetals, every crystal of over 24 atoms, and those with Pr, Nd or a noble gas.", "properties": {"valence offset": {"bar": "missed, with a mean error in a change of 0.92 eV, against a bar of 0.35 and 1.76 for predicting no change", "least_change_taken_as_resolved": "0.95 eV"}, "conduction offset": {"bar": "missed, with a mean error in a change of 0.70 eV, against a bar of 0.35 and 1.42 for predicting no change", "least_change_taken_as_resolved": "0.95 eV"}}}, "warnings": ["Nothing tests how far the two crystals would react in time, or whether this interface could be grown. Other faces, endings or oxygen contents can give very different values."], "caution": "Some of these results are doubtful; see the notes after them.", "substrate": {"formula": "Te", "space_group": "P3_121", "lattice_lengths_A": [4.467, 4.467, 5.95], "face": "(10-10)", "cells_in_the_ending": 1, "outer_planes_before_relaxing": "Te, Te at 1.0 Å, Te at 2.1 Å", "hse06_gap_eV": 0.36, "r2scan_rvv10_gap_without_spin_orbit_coupling_eV": 0.34, "spin_orbit_coupling_included": true, "bare_ionisation_energy_eV": 4.66, "bare_electron_affinity_eV": 4.31}, "film": {"formula": "BiCuS2", "space_group": "Pnma", "lattice_lengths_A": [6.179, 3.892, 14.384], "face": "(100)", "cells_in_the_ending": 1, "outer_planes_before_relaxing": "S₂, Bi₂Cu₂ at 0.8 Å, S₂ at 1.5 Å", "on_the_relaxed_bare_face": "each element's outermost atom lies at a depth of 0.0 Å for S, 0.2 Å for Bi and 1.1 Å for Cu", "note": "The lattice lengths are the unstrained crystal's, and the bare levels the strained film's.", "hse06_gap_eV": 1.08, "r2scan_rvv10_gap_without_spin_orbit_coupling_eV": 0.73, "spin_orbit_coupling_included": true, "bare_ionisation_energy_eV": 4.84, "bare_electron_affinity_eV": 3.76}, "fit": "2 cells of BiCuS₂(100) on 4 of Te(10-10), with [010] along [1-21-3], in 106.3 Å² and 200 atoms; the film is strained by −0.1% and −4.9% in the plane and +1.9% along its normal", "values": {"valence_offset_eV": -0.32, "conduction_offset_eV": 0.4, "work_of_separation_J_per_m2": 0.33, "shortest_distance_across_A": 3.21, "interface_dipole_eV": -0.15, "alignment": "straddling (type I), with the lower conduction edge in Te and the higher valence edge in Te"}, "standard_errors": {"valence_offset_eV": 0.2, "conduction_offset_eV": 0.2, "interface_dipole_eV": 0.2}, "definitions": {"valence_offset_eV": "The film's valence edge less the substrate's.", "conduction_offset_eV": "The film's conduction edge less the substrate's.", "work_of_separation_J_per_m2": "The energy to part the interface into two relaxed slabs, with the film still strained.", "shortest_distance_across_A": "The shortest distance between an atom of the substrate and one of the film.", "interface_dipole_eV": "How far joining raises the film's levels against the substrate's, from where a common vacuum level puts them.", "standard_errors": "Rough allowances for tied endings, a field in a slab, charge in r²SCAN's bands or a semimetal's gap on the k-mesh. They aren't statistical, and leave out the method's own error."}, "search": ["the learned potential PET-MAD, with D3's dispersion, relaxed 32 placings, and has a work of separation of 0.36 J/m² for this one", "Te ends, before relaxing and in one cell of its face, in Te, Te at 1.0 Å, Te at 2.1 Å", "BiCuS₂ ends, before relaxing and in one cell of its face, in S₂, Bi₂Cu₂ at 0.8 Å, S₂ at 1.5 Å"], "other_endings": [], "bonding": "shortest distance across 3.21 Å (S–Te, the film's atom first); contacts within 1.17 times their covalent radii and 0.7 Å of both atoms' shortest: none", "structure": {"cell_A": [[4.467, 5.95, 0.0], [-13.4, 5.95, 0.0], [0.0, 0.0, 61.44]], "symbols": "Te Te Te Te Te Te Te Te Te Te Te Te Te Te Te Te Te Te Te Te Te Te Te Te Te Te Te Te Te Te Te Te Te Te Te Te Te Te Te Te Te Te Te Te Te Te Te Te Te Te Te Te Te Te Te Te Te Te Te Te Te Te Te Te Te Te Te Te Te Te Te Te S S Bi Cu Cu Bi S S S S Bi Cu Cu Bi S S S S Bi Cu Cu Bi S S S S Bi Cu Cu Bi S S S S Bi Cu Cu Bi S S S S Bi Cu Cu Bi S S S S Bi Cu Cu Bi S S S S Bi Cu Cu Bi S S S S Bi Cu Cu Bi S S S S Bi Cu Cu Bi S S S S Bi Cu Cu Bi S S S S Bi Cu Cu Bi S S S S Bi Cu Cu Bi S S S S Bi Cu Cu Bi S S S S Bi Cu Cu Bi S S S S Bi Cu Cu Bi S S", "substrate_atoms": 72, "positions_from_the_learned_potential_A": [[-6.18, 5.84, 6.8], [-7.86, 7.85, 7.72], [-6.12, 9.83, 8.83], [-8.36, 5.94, 10.73], [-5.65, 7.93, 11.74], [-8.34, 9.92, 12.76], [-6.11, 5.95, 14.58], [-7.88, 7.93, 15.61], [-6.11, 9.92, 16.63], [-8.34, 5.95, 18.45], [-5.65, 7.93, 19.48], [-8.34, 9.92, 20.5], [-6.11, 5.95, 22.32], [-7.88, 7.93, 23.34], [-6.13, 9.95, 24.37], [-8.26, 6.05, 26.18], [-5.61, 8.07, 27.45], [-8.59, 9.96, 28.14], [-1.72, 5.84, 6.8], [-3.4, 7.85, 7.72], [-6.12, 3.88, 8.83], [-3.89, 5.94, 10.73], [-1.18, 7.93, 11.74], [-8.34, 3.97, 12.76], [-1.64, 5.95, 14.58], [-3.42, 7.93, 15.61], [-6.11, 3.97, 16.63], [-3.87, 5.95, 18.45], [-1.18, 7.93, 19.48], [-8.34, 3.97, 20.5], [-1.64, 5.95, 22.32], [-3.42, 7.93, 23.34], [-6.1, 3.96, 24.35], [-3.85, 6.11, 26.41], [-1.12, 7.97, 27.51], [-8.29, 4.13, 28.3], [-10.65, 5.84, 6.8], [1.07, 1.9, 7.72], [2.82, 3.88, 8.83], [-12.83, 5.94, 10.73], [-10.12, 7.93, 11.74], [0.59, 3.97, 12.76], [-10.57, 5.95, 14.58], [1.05, 1.98, 15.61], [2.83, 3.97, 16.63], [-12.81, 5.95, 18.45], [-10.12, 7.93, 19.48], [0.59, 3.97, 20.5], [-10.57, 5.95, 22.32], [1.05, 1.98, 23.34], [2.8, 3.98, 24.36], [-12.9, 5.96, 26.15], [-10.18, 7.91, 27.09], [0.66, 3.97, 28.13], [2.75, 5.84, 6.8], [-3.4, 1.9, 7.72], [-1.65, 3.88, 8.83], [0.57, 5.94, 10.73], [-1.18, 1.98, 11.74], [-3.87, 3.97, 12.76], [2.83, 5.95, 14.58], [-3.42, 1.98, 15.61], [-1.64, 3.97, 16.63], [0.59, 5.95, 18.45], [-1.18, 1.98, 19.48], [-3.87, 3.97, 20.5], [2.83, 5.95, 22.32], [-3.42, 1.98, 23.34], [-1.68, 3.99, 24.37], [0.57, 6.05, 26.23], [-1.2, 2.03, 27.29], [-3.97, 4.13, 28.49], [-3.88, 6.41, 54.64], [-2.4, 2.81, 53.9], [-6.35, 5.92, 53.89], [-11.55, 5.28, 52.87], [-2.5, 5.26, 53.36], [0.26, 3.1, 54.22], [-9.45, 6.03, 52.89], [0.2, 0.76, 52.78], [-2.5, 5.16, 51.14], [-6.01, 5.69, 51.33], [-2.19, 2.59, 50.64], [-12.97, 6.52, 50.52], [-4.09, 6.57, 50.43], [-8.89, 5.59, 50.4], [0.69, 2.7, 49.71], [-11.41, 5.15, 49.63], [-3.98, 6.48, 48.18], [-2.68, 2.99, 48.1], [-6.48, 6.04, 47.46], [-11.34, 5.1, 47.37], [-2.4, 5.1, 47.3], [0.22, 3.06, 47.2], [-9.38, 5.96, 46.57], [-12.91, 6.48, 46.48], [-2.49, 5.15, 45.03], [-6.03, 5.67, 44.94], [-2.22, 2.62, 44.31], [0.4, 0.58, 44.22], [-4.07, 6.52, 44.15], [-8.92, 5.6, 44.06], [0.67, 2.7, 43.42], [-11.43, 5.15, 43.33], [-3.98, 6.48, 41.89], [-2.68, 2.99, 41.8], [-6.48, 6.04, 41.16], [-11.34, 5.1, 41.07], [-2.4, 5.1, 41.0], [0.22, 3.06, 40.9], [-9.38, 5.96, 40.27], [-12.91, 6.48, 40.18], [-2.49, 5.15, 38.73], [-6.03, 5.67, 38.64], [-2.22, 2.62, 38.01], [0.4, 0.58, 37.92], [-4.07, 6.52, 37.85], [-8.92, 5.6, 37.76], [0.67, 2.7, 37.12], [-11.43, 5.15, 37.03], [-3.97, 6.47, 35.58], [-2.69, 2.97, 35.5], [-6.5, 6.05, 34.81], [-11.34, 5.05, 34.78], [-2.41, 5.09, 34.67], [0.19, 3.08, 34.51], [-9.37, 5.93, 34.0], [-12.92, 6.45, 34.01], [-2.33, 4.95, 32.4], [-6.0, 5.61, 32.3], [-2.26, 2.56, 30.95], [0.04, 0.05, 31.89], [-3.93, 6.42, 32.26], [-9.05, 5.7, 31.42], [0.4, 3.05, 31.44], [-11.55, 5.24, 30.79], [-6.12, 3.43, 54.64], [-0.17, 5.79, 53.9], [-4.12, 8.9, 53.89], [-9.32, 8.26, 52.87], [-4.73, 2.29, 53.36], [2.49, 6.08, 54.22], [-7.22, 9.01, 52.89], [2.44, 3.73, 52.78], [-4.73, 2.18, 51.14], [-3.78, 8.66, 51.33], [0.05, 5.57, 50.64], [-10.74, 9.49, 50.52], [-6.32, 3.6, 50.43], [-6.66, 8.57, 50.4], [2.93, 5.67, 49.71], [-9.17, 8.12, 49.63], [-6.21, 3.5, 48.18], [-0.44, 5.96, 48.1], [-4.25, 9.01, 47.46], [-9.1, 8.08, 47.37], [-4.64, 2.13, 47.3], [2.45, 6.04, 47.2], [-7.15, 8.94, 46.57], [-10.68, 9.46, 46.48], [-4.73, 2.18, 45.03], [-3.79, 8.64, 44.94], [0.02, 5.6, 44.31], [2.63, 3.56, 44.22], [-6.3, 3.55, 44.15], [-6.69, 8.58, 44.06], [2.91, 5.67, 43.42], [-9.2, 8.13, 43.33], [-6.21, 3.5, 41.89], [-0.44, 5.96, 41.8], [-4.25, 9.01, 41.16], [-9.1, 8.08, 41.07], [-4.64, 2.13, 41.0], [2.45, 6.04, 40.9], [-7.15, 8.94, 40.27], [-10.68, 9.46, 40.18], [-4.73, 2.18, 38.73], [-3.79, 8.64, 38.64], [0.02, 5.6, 38.01], [2.63, 3.56, 37.92], [-6.3, 3.55, 37.85], [-6.69, 8.58, 37.76], [2.91, 5.67, 37.12], [-9.2, 8.13, 37.03], [-6.22, 3.51, 35.59], [-0.46, 5.95, 35.5], [-4.26, 9.01, 34.8], [-9.06, 8.06, 34.78], [-4.67, 2.14, 34.71], [2.42, 6.06, 34.59], [-7.11, 8.9, 33.91], [-10.65, 9.46, 34.04], [0.05, 7.87, 32.45], [-3.71, 8.63, 32.29], [-0.21, 5.59, 30.91], [2.77, 3.76, 31.82], [-6.04, 3.37, 32.29], [-6.75, 8.66, 31.33], [2.61, 5.78, 30.73], [-9.26, 8.23, 30.79]], "relaxed_positions_A": [[-6.18, 5.84, 6.8], [-7.86, 7.85, 7.72], [-6.12, 9.83, 8.83], [-8.36, 5.94, 10.73], [-5.65, 7.93, 11.74], [-8.34, 9.92, 12.76], [-6.11, 5.95, 14.58], [-7.88, 7.93, 15.61], [-6.11, 9.92, 16.63], [-8.34, 5.95, 18.45], [-5.65, 7.93, 19.48], [-8.34, 9.92, 20.5], [-6.11, 5.95, 22.32], [-7.88, 7.93, 23.34], [-6.11, 9.94, 24.35], [-8.3, 5.99, 26.18], [-5.75, 8.0, 27.32], [-8.6, 9.92, 28.12], [-1.72, 5.84, 6.8], [-3.4, 7.85, 7.72], [-6.12, 3.88, 8.83], [-3.89, 5.94, 10.73], [-1.18, 7.93, 11.74], [-8.34, 3.97, 12.76], [-1.64, 5.95, 14.58], [-3.42, 7.93, 15.61], [-6.11, 3.97, 16.63], [-3.87, 5.95, 18.45], [-1.18, 7.93, 19.48], [-8.34, 3.97, 20.5], [-1.64, 5.95, 22.32], [-3.42, 7.93, 23.34], [-6.09, 3.98, 24.33], [-3.9, 6.04, 26.3], [-1.22, 7.91, 27.34], [-8.39, 4.03, 28.21], [-10.65, 5.84, 6.8], [1.07, 1.9, 7.72], [2.82, 3.88, 8.83], [-12.83, 5.94, 10.73], [-10.12, 7.93, 11.74], [0.59, 3.97, 12.76], [-10.57, 5.95, 14.58], [1.05, 1.98, 15.61], [2.83, 3.97, 16.63], [-12.81, 5.95, 18.45], [-10.12, 7.93, 19.48], [0.59, 3.97, 20.5], [-10.57, 5.95, 22.32], [1.05, 1.98, 23.34], [2.83, 3.98, 24.35], [-12.87, 5.92, 26.13], [-10.23, 7.88, 27.06], [0.59, 3.95, 28.06], [2.75, 5.84, 6.8], [-3.4, 1.9, 7.72], [-1.65, 3.88, 8.83], [0.57, 5.94, 10.73], [-1.18, 1.98, 11.74], [-3.87, 3.97, 12.76], [2.83, 5.95, 14.58], [-3.42, 1.98, 15.61], [-1.64, 3.97, 16.63], [0.59, 5.95, 18.45], [-1.18, 1.98, 19.48], [-3.87, 3.97, 20.5], [2.83, 5.95, 22.32], [-3.42, 1.98, 23.34], [-1.65, 3.99, 24.36], [0.59, 6.0, 26.16], [-1.25, 1.97, 27.16], [-4.03, 4.06, 28.32], [-3.88, 6.4, 54.63], [-2.4, 2.81, 53.9], [-6.34, 5.92, 53.89], [-11.55, 5.28, 52.87], [-2.49, 5.26, 53.36], [0.26, 3.1, 54.22], [-9.44, 6.03, 52.89], [0.21, 0.75, 52.78], [-2.49, 5.15, 51.14], [-6.01, 5.69, 51.33], [-2.18, 2.59, 50.64], [-12.96, 6.51, 50.52], [-4.08, 6.57, 50.43], [-8.89, 5.59, 50.4], [0.7, 2.7, 49.71], [-11.4, 5.15, 49.63], [-3.97, 6.48, 48.18], [-2.67, 2.99, 48.09], [-6.48, 6.03, 47.45], [-11.33, 5.1, 47.37], [-2.4, 5.1, 47.29], [0.22, 3.06, 47.2], [-9.37, 5.96, 46.57], [-12.9, 6.48, 46.48], [-2.49, 5.15, 45.03], [-6.02, 5.67, 44.94], [-2.21, 2.62, 44.31], [0.41, 0.58, 44.21], [-4.06, 6.52, 44.14], [-8.92, 5.6, 44.06], [0.68, 2.7, 43.41], [-11.43, 5.15, 43.33], [-3.97, 6.48, 41.88], [-2.67, 2.99, 41.79], [-6.48, 6.03, 41.16], [-11.33, 5.1, 41.07], [-2.4, 5.1, 41.0], [0.22, 3.06, 40.9], [-9.37, 5.96, 40.27], [-12.9, 6.48, 40.18], [-2.49, 5.15, 38.73], [-6.02, 5.67, 38.64], [-2.21, 2.62, 38.01], [0.41, 0.58, 37.92], [-4.06, 6.52, 37.84], [-8.92, 5.6, 37.76], [0.68, 2.7, 37.11], [-11.43, 5.15, 37.03], [-3.98, 6.47, 35.57], [-2.67, 2.97, 35.5], [-6.5, 6.04, 34.82], [-11.33, 5.07, 34.79], [-2.42, 5.1, 34.68], [0.2, 3.08, 34.56], [-9.37, 5.93, 33.97], [-12.91, 6.45, 33.97], [-2.36, 5.0, 32.39], [-6.0, 5.58, 32.31], [-2.25, 2.62, 30.94], [0.02, 0.06, 31.83], [-3.97, 6.48, 32.22], [-9.03, 5.7, 31.42], [0.36, 3.12, 31.43], [-11.55, 5.26, 30.74], [-6.11, 3.43, 54.63], [-0.16, 5.78, 53.9], [-4.11, 8.9, 53.89], [-9.31, 8.25, 52.87], [-4.73, 2.28, 53.36], [2.5, 6.07, 54.22], [-7.21, 9.0, 52.89], [2.44, 3.73, 52.78], [-4.72, 2.18, 51.14], [-3.77, 8.66, 51.33], [0.05, 5.57, 50.64], [-10.73, 9.49, 50.52], [-6.32, 3.6, 50.43], [-6.65, 8.56, 50.4], [2.93, 5.67, 49.71], [-9.17, 8.12, 49.63], [-6.2, 3.5, 48.18], [-0.44, 5.96, 48.09], [-4.24, 9.01, 47.45], [-9.1, 8.07, 47.37], [-4.63, 2.13, 47.29], [2.46, 6.03, 47.2], [-7.14, 8.94, 46.57], [-10.67, 9.45, 46.48], [-4.72, 2.18, 45.03], [-3.79, 8.64, 44.94], [0.02, 5.6, 44.31], [2.64, 3.56, 44.21], [-6.29, 3.55, 44.14], [-6.68, 8.57, 44.06], [2.91, 5.67, 43.41], [-9.19, 8.12, 43.33], [-6.2, 3.5, 41.88], [-0.44, 5.96, 41.79], [-4.24, 9.01, 41.16], [-9.1, 8.07, 41.07], [-4.63, 2.13, 41.0], [2.46, 6.03, 40.9], [-7.14, 8.94, 40.27], [-10.67, 9.45, 40.18], [-4.72, 2.18, 38.73], [-3.79, 8.64, 38.64], [0.02, 5.6, 38.01], [2.64, 3.56, 37.92], [-6.29, 3.55, 37.84], [-6.68, 8.57, 37.76], [2.91, 5.67, 37.11], [-9.19, 8.12, 37.03], [-6.22, 3.51, 35.59], [-0.45, 5.94, 35.5], [-4.27, 9.01, 34.81], [-9.05, 8.06, 34.79], [-4.66, 2.14, 34.75], [2.43, 6.04, 34.61], [-7.1, 8.9, 33.9], [-10.64, 9.45, 34.01], [0.14, 7.85, 32.51], [-3.67, 8.66, 32.29], [-0.23, 5.67, 30.91], [2.77, 3.82, 31.79], [-5.96, 3.32, 32.32], [-6.78, 8.68, 31.34], [2.6, 5.8, 30.65], [-9.28, 8.25, 30.77]], "largest_force_eV_per_A": 0.032}, "notes_on_the_results": {"warnings": ["In r²SCAN's narrower gaps the two crystals' bands overlap, so charge that passes between them may make the offsets too small.", "The comparison with measurements had no search of the whole zone, and took every spin–orbit shift from r²SCAN, so it doesn't test how the edges of Te and BiCuS₂ are found here."]}, "run_times": ["structure search with the learned potential PET-MAD and D3 (200 atoms): 339 s on 16 vCPUs (Intel Xeon).", "r²SCAN+rVV10 potentials and edges of a bulk crystal in our DFT code, 2 runs (3 to 16 atoms): 4 to 9 s each on 16 vCPUs (AMD EPYC).", "HSE06 band edges of a bulk crystal in our DFT code (3 atoms): 7 s on 16 vCPUs (AMD EPYC).", "HSE06 band edges of a bulk crystal in our DFT code (16 atoms): 8 s on 60 vCPUs (AMD EPYC).", "r²SCAN+rVV10 relaxation of a slab in our DFT code, 3 runs (72 to 200 atoms): 129 to 633 s each on 16 vCPUs (AMD EPYC, Intel Xeon).", "r²SCAN+rVV10 single point of a slab in our DFT code, 3 runs (72 to 200 atoms): 55 to 478 s each on 16 vCPUs (AMD EPYC).", "HSE06 band edges of Te, at listed points and over the zone, in our DFT code (3 atoms): 18 s on 16 vCPUs (AMD EPYC).", "HSE06 band edges of Te over the zone, without and with spin–orbit coupling, each started from r²SCAN, in our DFT code (3 atoms): 130 s on 16 vCPUs (Intel Xeon).", "HSE06 band edges of BiCuS₂, at listed points and over the zone, in our DFT code (16 atoms): 25 s on 16 vCPUs (AMD EPYC).", "HSE06 band edges of BiCuS₂ over the zone, without and with spin–orbit coupling, each started from r²SCAN, in our DFT code (16 atoms): 782 s on 16 vCPUs (Intel Xeon)."]}